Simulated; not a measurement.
{"material": "Pmmn Cu₃Al(001) on I-42d ZnSiAs₂(110)", "family": "metals on semiconductors and insulators", "design": {"substrate": "ZnSiAs2", "film": "Cu3Al", "fit": 1}, "method": "One abrupt interface between two stoichiometric slabs in vacuum, at 0 K, with the film strained to the substrate. Indices are on the axes of each space group's standard setting. Each crystal was relaxed beforehand in r²SCAN+rVV10 in VASP. The learned potential PET-MAD ranked its faces and endings, and with D3 chose the arrangement, and but for magnetic metals and some other magnets set the film's thinning and inner displacements and each slab's far face, which DFT holds as they are. r²SCAN+rVV10 in our DFT code (PAW, 480 eV, dipole correction) relaxed up to 6 Å on each side of the interface, and the same atoms of each slab alone, for up to three pairs of endings. The values are those of the pair with the highest work of separation less the cost of its two cuts, which is the potential's less what the bare slabs gain in DFT. Band edges are those of the unstrained bulk crystals in HSE06, plus any spin–orbit shift from r²SCAN in VASP, lined up by the atoms' potentials in each slab's middle, and followed to the interface along any field there.", "check_against_measurements": {"summary": "The barriers were compared with published measurements on 249 pairs, whatever face was measured and with a pair's two barriers related by its measured gap, and were 0.45 eV off for electrons and 0.53 for holes (root mean square), with the largest misses on wide gaps. Their differences between two substrates under one metal beat predicting none, though for electrons only narrowly without the gaps of over 5 eV, but those between two metals on one substrate didn't: they were 0.44 eV off against 0.38, though 70% of those measured at 0.2 eV or more had the right sign. The works were compared with those of 62 pairs, mostly from liquid drops on ceramics or glass and then raised by 28% (the median by which the solid metals' calculated surface energies exceed their liquids' measured surface tensions), and were 0.76 J/m² too high on average, most of all on nitrides, SiC and diamond, and their differences were worse than predicting none (1.04 against 0.54 J/m²). The dipole is unchecked. Where two metals' barriers were calculated to differ by 0.65 eV or more, the measured difference was typically a third of that, so a ranking of metals is the calculation's, and may not hold in real contacts. The 25 electron barriers that were calculated at 0.6 eV or less, with 1.5 eV or more for holes, were 0.5 eV too low on average. About a fifth of the library was added after this comparison: most of its magnets, ordered alloys and semimetals, every crystal of over 24 atoms, and those with Pr, Nd or a noble gas. Eleven electron barriers with those metals, seven of them Cr's, were then 0.77 eV off, or 0.43 without Cr on BN, which was 2.2 eV too low. Three more were stopped unfinished.", "properties": {"electron barrier": {"bar": "missed, with an error in a change of substrate of 0.63 eV, against a bar of 0.40 and 1.31 for predicting no change", "least_change_taken_as_resolved": "0.65 eV"}, "hole barrier": {"bar": "missed, with an error in a change of substrate of 0.80 eV, against a bar of 0.40 and 1.71 for predicting no change", "least_change_taken_as_resolved": "0.8 eV"}}, "failed": {"a barrier's change between two metals on one substrate": "an error of 0.44 eV, against a bar of 0.40 and 0.38 for predicting no change", "work of separation": "an error in a change of 1.04 J/m², against a bar of 0.45 and 0.54 for predicting no change"}}, "known_limit": "Against measurements of liquid metals on crystals with a gap, this method's works of separation did worse than predicting no change. They are those of ideal, clean faces, and can be many times the measured ones, above all on diamond, SiC and nitrides. Our DFT code often warns that a k-mesh, which is shifted off Γ, lacks the crystal's symmetry. For 107 bulk crystals with that warning, the HSE06 gaps were within 0.1 eV of VASP's. Its effect on the slabs is untested.", "warnings": ["Nothing tests whether the two crystals would react, or whether this interface could be grown. Other faces, endings or oxygen contents can give very different values."], "substrate": {"formula": "ZnSiAs2", "space_group": "I-42d", "lattice_lengths_A": [5.592, 5.592, 10.902], "face": "(110)", "cells_in_the_ending": 1, "outer_planes_before_relaxing": "ZnSiAs₂, ZnSiAs₂ at 2.0 Å", "hse06_gap_eV": 1.69, "r2scan_rvv10_gap_without_spin_orbit_coupling_eV": 1.37, "spin_orbit_coupling_included": true, "bare_ionisation_energy_eV": 5.37, "bare_electron_affinity_eV": 3.67}, "film": {"formula": "Cu3Al", "space_group": "Pmmn", "lattice_lengths_A": [4.175, 5.096, 4.498], "face": "(001)", "cells_in_the_ending": 1, "outer_planes_before_relaxing": "Cu₂, CuAl at 0.8 Å, CuAl at 2.3 Å", "note": "The lattice lengths are the unstrained crystal's, and the bare levels the strained film's.", "bare_work_function_eV": 4.84}, "fit": "4 cells of Cu₃Al(001) on 2 of ZnSiAs₂(110), with [1-10] along [1-11], in 86.2 Å² and 192 atoms; the film is strained by +2.3% and −0.9% in the plane and −0.2% along its normal", "values": {"electron_barrier_eV": 0.97, "hole_barrier_eV": 0.73, "work_of_separation_J_per_m2": 1.47, "shortest_distance_across_A": 2.26, "interface_dipole_eV": 0.2}, "standard_errors": {}, "definitions": {"electron_barrier_eV": "The substrate's conduction edge less the Fermi level.", "hole_barrier_eV": "The Fermi level less the substrate's valence edge.", "work_of_separation_J_per_m2": "The energy to part the interface into two relaxed slabs, with the film still strained.", "shortest_distance_across_A": "The shortest distance between an atom of the substrate and one of the film.", "interface_dipole_eV": "How far joining raises the film's levels against the substrate's, from where a common vacuum level puts them."}, "search": ["the learned potential PET-MAD, with D3's dispersion, relaxed 32 placings of 2 pairs of endings, and has a work of separation of 1.78 J/m² for this one", "ZnSiAs₂ ends, before relaxing and in one cell of its face, in ZnSiAs₂, ZnSiAs₂ at 2.0 Å", "Cu₃Al ends, before relaxing and in one cell of its face, in Cu₂, CuAl at 0.8 Å, CuAl at 2.3 Å"], "other_endings": ["in the same DFT with Cu₃Al ending in CuAl, Cu₂ at 0.8 Å, Cu₂ at 2.2 Å, which ranks 0.13 J/m² behind: electron barrier 0.98 eV, hole barrier 0.72 eV, dipole −0.12 eV and work of separation 1.37 J/m² (its joined cell's furthest atom, of As, moved 0.50 Å)"], "bonding": "shortest distance across 2.26 Å (Cu–Si, the film's atom first); contacts within 1.17 times their covalent radii and 0.7 Å of both atoms' shortest: Cu–Si 3.5 per nm² at 2.26–2.48 Å, Cu–As 11.6 per nm² at 2.34–2.91 Å, Cu–Zn 5.8 per nm² at 2.40–2.85 Å", "structure": {"cell_A": [[6.734, 0.0, 0.0], [2.553, 12.802, 0.0], [0.0, 0.0, 50.4]], "symbols": "As Zn Si As As Zn Si As As Zn Si As As Zn Si As As Zn Si As As Zn Si As As Zn Si As As Zn Si As As Zn Si As As Zn Si As As Zn Si As As Zn Si As As Zn Si As As Zn Si As As Zn Si As As Zn Si As As Zn Si As As Zn Si As As Zn Si As As Zn Si As As Zn Si As As Zn Si As As Zn Si As As Zn Si As Cu Cu Cu Al Al Cu Cu Cu Cu Cu Cu Al Al Cu Cu Cu Cu Cu Cu Al Al Cu Cu Cu Cu Cu Cu Al Al Cu Cu Cu Cu Cu Cu Al Al Cu Cu Cu Cu Cu Cu Al Al Cu Cu Cu Cu Cu Cu Al Al Cu Cu Cu Cu Cu Cu Al Al Cu Cu Cu Cu Cu Cu Al Al Cu Cu Cu Cu Cu Cu Al Al Cu Cu Cu Cu Cu Cu Al Al Cu Cu Cu Cu Cu Cu Al Al Cu Cu Cu", "substrate_atoms": 96, "positions_from_the_learned_potential_A": [[1.37, 3.94, 7.42], [6.03, 3.01, 8.22], [6.21, 12.43, 8.25], [5.73, 0.6, 7.73], [2.27, 0.79, 9.72], [2.26, 3.27, 9.67], [2.59, 12.79, 9.76], [4.59, 4.02, 9.86], [5.69, 0.82, 11.71], [3.38, 0.01, 11.78], [5.69, 3.18, 11.77], [1.19, 3.96, 11.79], [4.56, 3.96, 13.69], [6.73, 0.0, 13.74], [2.32, 3.2, 13.74], [2.29, 0.84, 13.79], [1.25, 4.04, 15.66], [5.69, 3.2, 15.71], [3.37, 0.0, 15.71], [5.6, 0.76, 15.76], [2.23, 0.76, 17.64], [2.32, 3.2, 17.69], [6.73, 0.0, 17.69], [4.61, 4.04, 17.74], [5.66, 0.84, 19.62], [3.37, 0.0, 19.67], [5.69, 3.2, 19.67], [1.19, 3.96, 19.72], [4.56, 3.96, 21.6], [6.73, 0.0, 21.64], [2.32, 3.2, 21.64], [2.29, 0.84, 21.69], [1.25, 4.04, 23.57], [5.69, 3.2, 23.62], [3.37, 0.0, 23.62], [5.6, 0.76, 23.67], [2.24, 0.76, 25.57], [2.26, 3.19, 25.62], [2.56, 12.8, 25.59], [4.54, 4.02, 25.6], [5.65, 0.83, 27.52], [5.94, 12.73, 27.56], [5.55, 3.2, 27.56], [1.02, 3.97, 27.61], [4.24, 4.11, 29.3], [0.21, 0.02, 29.37], [1.96, 3.28, 29.64], [2.55, 0.9, 29.65], [6.01, 10.34, 7.42], [3.94, 9.41, 8.22], [1.56, 6.02, 8.25], [3.63, 7.0, 7.73], [6.91, 7.2, 9.72], [6.91, 9.67, 9.67], [4.68, 6.39, 9.76], [2.5, 10.42, 9.86], [3.59, 7.22, 11.71], [1.29, 6.41, 11.78], [3.59, 9.58, 11.77], [5.83, 10.36, 11.79], [2.47, 10.36, 13.69], [4.64, 6.4, 13.74], [6.96, 9.6, 13.74], [6.94, 7.24, 13.79], [5.89, 10.44, 15.66], [3.6, 9.6, 15.71], [8.01, 6.4, 15.71], [3.51, 7.16, 15.76], [6.88, 7.16, 17.64], [6.96, 9.6, 17.69], [4.64, 6.4, 17.69], [2.52, 10.44, 17.74], [3.57, 7.24, 19.62], [8.01, 6.4, 19.67], [3.6, 9.6, 19.67], [5.83, 10.36, 19.72], [2.47, 10.36, 21.6], [4.64, 6.4, 21.64], [6.96, 9.6, 21.64], [6.94, 7.24, 21.69], [5.89, 10.44, 23.57], [3.6, 9.6, 23.62], [8.01, 6.4, 23.62], [3.51, 7.16, 23.67], [6.87, 7.19, 25.51], [7.0, 9.62, 25.58], [4.65, 6.38, 25.59], [2.57, 10.44, 25.68], [3.61, 7.23, 27.54], [1.33, 6.37, 27.43], [3.73, 9.59, 27.56], [5.95, 10.33, 27.65], [2.67, 10.28, 29.6], [4.59, 6.63, 29.72], [7.09, 9.54, 29.63], [7.13, 7.19, 29.49], [6.41, 2.56, 42.97], [1.69, 4.18, 42.98], [0.04, 0.16, 42.39], [2.05, 1.77, 42.47], [5.41, 1.77, 40.85], [0.68, 3.37, 40.83], [1.05, 0.97, 40.15], [3.04, 2.56, 40.15], [6.41, 2.57, 38.67], [1.68, 4.16, 38.67], [0.04, 0.17, 37.95], [2.04, 1.77, 37.94], [5.41, 1.77, 36.49], [0.68, 3.37, 36.47], [1.04, 0.97, 35.77], [3.06, 2.57, 35.75], [6.45, 2.58, 34.25], [1.69, 4.18, 34.28], [0.06, 0.14, 33.62], [2.05, 1.78, 33.6], [5.52, 1.75, 32.04], [0.83, 3.39, 31.85], [1.0, 0.91, 31.5], [3.23, 2.53, 31.47], [3.68, 5.76, 42.97], [5.69, 7.38, 42.98], [4.05, 3.36, 42.39], [6.05, 4.97, 42.47], [2.68, 4.97, 40.85], [4.69, 6.57, 40.83], [5.05, 4.17, 40.15], [7.04, 5.76, 40.15], [3.68, 5.77, 38.67], [5.68, 7.36, 38.67], [4.05, 3.37, 37.95], [6.05, 4.97, 37.94], [2.68, 4.97, 36.49], [4.68, 6.57, 36.47], [5.06, 4.16, 35.74], [7.05, 5.77, 35.74], [3.69, 5.77, 34.31], [5.68, 7.35, 34.29], [4.07, 3.37, 33.58], [6.08, 4.97, 33.55], [2.73, 4.98, 32.07], [4.64, 6.6, 32.12], [5.16, 4.14, 31.44], [7.07, 5.78, 31.4], [7.69, 8.96, 42.97], [2.96, 10.58, 42.98], [1.32, 6.57, 42.39], [3.32, 8.17, 42.47], [6.69, 8.17, 40.85], [1.96, 9.77, 40.83], [2.33, 7.37, 40.15], [4.32, 8.96, 40.15], [7.69, 8.97, 38.67], [2.96, 10.56, 38.67], [1.32, 6.57, 37.95], [3.32, 8.17, 37.94], [6.69, 8.17, 36.49], [1.95, 9.77, 36.47], [2.31, 7.37, 35.74], [4.31, 8.96, 35.75], [7.66, 8.96, 34.26], [2.94, 10.55, 34.29], [1.34, 6.58, 33.55], [3.3, 8.17, 33.55], [6.62, 8.17, 32.04], [8.65, 9.72, 32.09], [2.34, 7.3, 31.24], [4.23, 8.98, 31.23], [4.96, 12.16, 42.97], [4.42, 0.97, 42.98], [5.32, 9.77, 42.39], [7.33, 11.37, 42.47], [3.96, 11.37, 40.85], [3.41, 0.17, 40.83], [6.33, 10.57, 40.15], [8.32, 12.16, 40.15], [4.96, 12.17, 38.67], [4.41, 0.96, 38.67], [5.32, 9.77, 37.95], [7.32, 11.37, 37.94], [3.96, 11.37, 36.49], [3.41, 0.17, 36.47], [6.31, 10.56, 35.75], [8.32, 12.17, 35.76], [4.96, 12.18, 34.28], [4.42, 0.98, 34.25], [5.27, 9.74, 33.58], [7.3, 11.38, 33.59], [3.95, 11.33, 32.11], [3.4, 0.16, 31.98], [6.26, 10.55, 31.47], [8.29, 12.14, 31.44]], "relaxed_positions_A": [[1.37, 3.94, 7.42], [6.03, 3.01, 8.22], [6.21, 12.43, 8.25], [5.73, 0.6, 7.73], [2.27, 0.79, 9.72], [2.26, 3.27, 9.67], [2.59, 12.79, 9.76], [4.59, 4.02, 9.86], [5.69, 0.82, 11.71], [3.38, 0.01, 11.78], [5.69, 3.18, 11.77], [1.19, 3.96, 11.79], [4.56, 3.96, 13.69], [6.73, 0.0, 13.74], [2.32, 3.2, 13.74], [2.29, 0.84, 13.79], [1.25, 4.04, 15.66], [5.69, 3.2, 15.71], [3.37, 0.0, 15.71], [5.6, 0.76, 15.76], [2.23, 0.76, 17.64], [2.32, 3.2, 17.69], [6.73, 0.0, 17.69], [4.61, 4.04, 17.74], [5.66, 0.84, 19.62], [3.37, 0.0, 19.67], [5.69, 3.2, 19.67], [1.19, 3.96, 19.72], [4.56, 3.96, 21.6], [6.73, 0.0, 21.64], [2.32, 3.2, 21.64], [2.29, 0.84, 21.69], [1.25, 4.04, 23.57], [5.69, 3.2, 23.62], [3.37, 0.0, 23.62], [5.6, 0.76, 23.67], [2.24, 0.76, 25.56], [2.26, 3.2, 25.63], [2.56, 12.8, 25.59], [4.54, 4.03, 25.59], [5.65, 0.82, 27.51], [5.94, 12.72, 27.54], [5.54, 3.2, 27.54], [1.02, 3.95, 27.62], [4.21, 4.12, 29.26], [0.2, 0.0, 29.38], [1.95, 3.24, 29.64], [2.56, 0.88, 29.67], [6.01, 10.34, 7.42], [3.94, 9.41, 8.22], [1.56, 6.02, 8.25], [3.63, 7.0, 7.73], [6.91, 7.2, 9.72], [6.91, 9.67, 9.67], [4.68, 6.39, 9.76], [2.5, 10.42, 9.86], [3.59, 7.22, 11.71], [1.29, 6.41, 11.78], [3.59, 9.58, 11.77], [5.83, 10.36, 11.79], [2.47, 10.36, 13.69], [4.64, 6.4, 13.74], [6.96, 9.6, 13.74], [6.94, 7.24, 13.79], [5.89, 10.44, 15.66], [3.6, 9.6, 15.71], [8.01, 6.4, 15.71], [3.51, 7.16, 15.76], [6.88, 7.16, 17.64], [6.96, 9.6, 17.69], [4.64, 6.4, 17.69], [2.52, 10.44, 17.74], [3.57, 7.24, 19.62], [8.01, 6.4, 19.67], [3.6, 9.6, 19.67], [5.83, 10.36, 19.72], [2.47, 10.36, 21.6], [4.64, 6.4, 21.64], [6.96, 9.6, 21.64], [6.94, 7.24, 21.69], [5.89, 10.44, 23.57], [3.6, 9.6, 23.62], [8.01, 6.4, 23.62], [3.51, 7.16, 23.67], [6.89, 7.17, 25.52], [7.03, 9.6, 25.57], [4.66, 6.38, 25.59], [2.58, 10.44, 25.68], [3.65, 7.22, 27.55], [1.36, 6.35, 27.45], [3.76, 9.59, 27.55], [5.98, 10.33, 27.64], [2.67, 10.28, 29.58], [4.63, 6.63, 29.75], [7.09, 9.57, 29.63], [7.17, 7.23, 29.5], [6.37, 2.56, 43.05], [1.65, 4.18, 43.05], [0.01, 0.17, 42.47], [2.01, 1.77, 42.55], [5.38, 1.77, 40.92], [0.64, 3.37, 40.91], [1.01, 0.98, 40.23], [3.0, 2.56, 40.23], [6.38, 2.57, 38.75], [1.64, 4.17, 38.75], [0.0, 0.17, 38.03], [2.01, 1.77, 38.02], [5.37, 1.77, 36.56], [0.64, 3.37, 36.55], [1.0, 0.98, 35.83], [3.03, 2.57, 35.8], [6.43, 2.59, 34.33], [1.66, 4.17, 34.33], [0.04, 0.16, 33.66], [2.03, 1.8, 33.62], [5.5, 1.8, 32.09], [0.8, 3.43, 31.84], [0.97, 0.94, 31.49], [3.21, 2.57, 31.5], [3.65, 5.76, 43.05], [5.66, 7.38, 43.05], [4.01, 3.37, 42.47], [6.02, 4.97, 42.55], [2.65, 4.97, 40.92], [4.65, 6.57, 40.91], [5.02, 4.18, 40.23], [7.01, 5.76, 40.23], [3.65, 5.77, 38.75], [5.65, 7.37, 38.75], [4.01, 3.37, 38.03], [6.01, 4.97, 38.02], [2.65, 4.97, 36.56], [4.65, 6.57, 36.55], [5.03, 4.17, 35.79], [7.02, 5.77, 35.79], [3.67, 5.79, 34.37], [5.65, 7.34, 34.33], [4.06, 3.39, 33.64], [6.06, 4.96, 33.54], [2.71, 5.0, 32.15], [4.6, 6.62, 32.15], [5.12, 4.18, 31.41], [7.04, 5.8, 31.41], [7.65, 8.96, 43.05], [2.93, 10.58, 43.05], [1.28, 6.57, 42.47], [3.29, 8.17, 42.55], [6.65, 8.17, 40.92], [1.92, 9.77, 40.91], [2.29, 7.38, 40.23], [4.28, 8.97, 40.23], [7.65, 8.97, 38.75], [2.92, 10.57, 38.75], [1.28, 6.57, 38.03], [3.28, 8.17, 38.02], [6.65, 8.17, 36.56], [1.92, 9.77, 36.55], [2.26, 7.37, 35.8], [4.29, 8.95, 35.79], [7.61, 8.98, 34.32], [2.91, 10.56, 34.34], [1.3, 6.58, 33.61], [3.26, 8.17, 33.58], [6.59, 8.18, 32.08], [8.62, 9.74, 32.12], [2.32, 7.31, 31.27], [4.18, 9.02, 31.24], [4.92, 12.16, 43.05], [4.38, 0.98, 43.05], [5.29, 9.77, 42.47], [7.29, 11.37, 42.55], [3.92, 11.37, 40.92], [3.37, 0.17, 40.91], [6.29, 10.58, 40.23], [8.28, 12.17, 40.23], [4.92, 12.17, 38.75], [4.37, 0.97, 38.75], [5.29, 9.77, 38.03], [7.29, 11.37, 38.02], [3.92, 11.37, 36.56], [3.37, 0.17, 36.55], [6.27, 10.56, 35.8], [8.28, 12.17, 35.79], [4.94, 12.21, 34.34], [4.4, 0.99, 34.29], [5.24, 9.74, 33.61], [7.25, 11.4, 33.61], [3.94, 11.36, 32.15], [3.39, 0.18, 31.96], [6.24, 10.55, 31.48], [8.26, 12.16, 31.49]], "largest_force_eV_per_A": 0.013}, "run_times": ["structure search with the learned potential PET-MAD and D3 (192 atoms): 403 s on 16 vCPUs (AMD EPYC).", "r²SCAN+rVV10 potentials and edges of a bulk crystal in our DFT code (8 atoms): 8 s on 16 vCPUs (AMD EPYC).", "HSE06 band edges of a bulk crystal in our DFT code (8 atoms): 18 s on 16 vCPUs (Intel Xeon).", "r²SCAN+rVV10 relaxation of a slab in our DFT code, 5 runs (96 to 192 atoms): 96 to 2,172 s each on 16 vCPUs (AMD EPYC, Intel Xeon).", "r²SCAN+rVV10 single point of a slab in our DFT code, 2 runs (192 atoms): 334 to 395 s each on 60 vCPUs (AMD EPYC).", "r²SCAN+rVV10 single point of a slab in our DFT code, 3 runs (96 atoms): 96 to 262 s each on 16 vCPUs (AMD EPYC, Intel Xeon)."]}